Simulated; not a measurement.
{"formula": "Mn2Bi3", "space_group": "R-3c", "property": "plasma frequency and Fermi velocity", "method": {"name": "r²SCAN", "program": "The DFT code and BoltzTraP2 26.3.1", "known_error": "In our tests on 28 metals, its plasma frequencies missed the measured ones by 13% in the median and were mostly too high, most of all in the magnets Fe and FeSn, at 1.7 and 2.6 times the measured."}, "notes": ["BoltzTraP2 interpolated the bands from 1469 irreducible k-points. The sums over the Fermi surface are at 300 K, without spin–orbit coupling. The plasma frequency is Drude's, unscreened. All electrons are taken to have one mean free path λ, which isn't calculated. Correlations that make electrons heavier are left out.", "These are the figures of the magnetic order that is given, and can change much with that order.", "The remaining notes are on the crystal's structure and ground state.", "r²SCAN can give a metal moments that are too large, or that the real one lacks, and can choose the wrong order.", "r²SCAN's large moments on Mn made several metals' volumes over 5% too large in our tests."], "values": {"plasma_frequency_eV": 4.01, "rms_fermi_velocity_1e5_m_per_s": 5.56, "resistivity_times_mean_free_path_1e-16_ohm_m2": 18.9, "lowest_plasma_frequency_eV": 3.89, "highest_plasma_frequency_eV": 4.22, "resistivity_times_mean_free_path_along_best_axis_1e-16_ohm_m2": 16.7, "resistivity_times_mean_free_path_along_worst_axis_1e-16_ohm_m2": 20.2, "spin_polarisation_of_current_percent": 29}, "structure": {"cell": {"a": 7.22, "c": 17.643}, "sites": [["Mn", "12c", 0, 0, 0.1686], ["Bi", "18e", 0.3474, 0, 0.25]], "relaxed_in": "r²SCAN", "starting_structure": "a guess, made by putting other elements into a known structure and scaling its cell"}, "ground_state": {"method": "r²SCAN", "program": "dft", "energy_above_hull_meV_per_atom": 111, "magnetic_order": "ferromagnetic"}, "notes_on_the_results": {"notes": ["The plasma frequency is 3.89 eV in the ab plane and 4.22 along c, with a root mean square of 4.01.", "The resistivity times λ is 20.2 × 10⁻¹⁶ Ω m² in the ab plane and 16.7 along c, with a harmonic mean of 18.9.", "The mean plasma frequency is 3.21 eV for the majority spin and 2.39 eV for the minority spin, which add in squares. In these sums the two spins have 0.20 and 0.33 states per eV and atom, with root-mean-square velocities of 7.27 and 4.20 × 10⁵ m/s. With one relaxation time, the current's spin polarisation is 29%, in favour of the majority spin."]}, "run_times": {"this_property": ["r²SCAN single point with band energies, 11 runs (10 atoms, 7×7×7 k-mesh, spin-polarised): from 18 s (bands at 44 k-points) to 52 s (bands at 320 k-points) on 16 vCPUs (AMD EPYC), summing to 6.5 min.", "BoltzTraP2, band interpolation and Boltzmann transport, 5 runs (10 atoms): from 8 s (9 bands, 44 irreducible k-points) to 25 s (11 bands, 1,469 irreducible k-points) on 4 vCPUs (AMD EPYC), summing to 68 s.", "Together these used 1.8 vCPU-hours."]}}